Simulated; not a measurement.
{"property": "local vibrational modes of a defect", "host": "monoclinic HfO₂", "formula": "HfO2", "defect": "Si on a site of Hf paired with a vacancy of O", "symbol": "Si_Hf–v_O", "charge": "+2", "space_group_of_the_host": "P2_1/c", "series": ["Local modes of Si on a site of Hf paired with another defect, in monoclinic HfO₂", "Local modes of Si_Hf–v_O in monoclinic HfO₂, by charge", "Local modes of Si_Hf–v_O(+2) across hosts"], "method": "Every value is calculated by DFT, and not measured, in the plane-wave PAW program VASP 6.6.1, and is in the meta-GGA r²SCAN unless it's under another method's name. The cell has 96 sites, on the lattice of r²SCAN in our DFT code, with one mean-value k-point, a cutoff of 500 eV and the PAW files Hf_sv_GW, O_GW_new and Si. Its charge has a uniform background, and its forces no correction for that. Each run began with a rough one in PBEsol, from neutral atoms, whose mismatch in charge can set off a BRMIX warning there. The form and spin that it starts from were the lowest at this charge in HSE06, in a search of many sites, shapes and spins in our DFT code, on an earlier build, in which this charge is stable for some Fermi levels. That leaves out states whose carrier spreads into the host's bands. Such a search misses a lower form in about 4% of cases. r²SCAN relaxed that start, and moved the light atom (Si#1) by ±0.02 Å along three axes. The other force constants began as the perfect supercell's in r²SCAN, with guessed springs for new bonds. Those that a local mode needs were then calculated, by further moves along it, until at least 95% of it lay along calculated moves. That analysis is by our own code. To compare methods, the screened hybrid HSE06 and the GGAs PBEsol and RPBE were each set to relax the defect in that cell, and to move it there along the highest of those modes, up to three (only the highest of a degenerate set), allowing for a small change in their shape. All keep that one lattice. Each method's own would change its values. There is no dispersion term, spin–orbit coupling, temperature or zero-point expansion of the lattice.", "lab_check": "For modes of heavier atoms, r²SCAN passed a check against 45 measured lines in semiconductors, with none in an oxide. It found no mode for one. Its harmonic values of the rest were 2.0% off on average and 9% at worst, and its changes between defects in one host were 8% off, with the right sign in 269 of the 270 that were over 3%. HSE06 was about 2% off, and PBEsol and RPBE 3 to 4% too low. Over both H and heavier atoms, 45 isotope shifts were 4.6% off. Most of the measured lines were read in abstracts, reviews and tables, and no mode in a gap of the host's bands was among them.", "known_error": "In 95 defects in oxides, nitrides and other crystals with wide gaps, a cell of about twice this size changed local modes by 0.5% on average and 2.6% at most, but for one that relaxed otherwise. A 2×2×2 k-mesh changed those of about 120 defects by 0.2% on average and 3% at most. Harder PAW files at 950 eV changed 115 defects' modes by 0.5% on average and 7% at most. Moving every atom changed three defects' by at most 0.2%. A mode near a band's edge can count as local in one cell and not in another, and one can be missed if it's weakly localised, above all in a gap, or if it lies mostly on a displaced neighbour. Under 1,000 cm⁻¹ HSE06's values, which come from its forces, are now and then rough. ", "definitions": "A local mode here lies outside the perfect crystal's phonon bands (over 1% above their top, or in a gap and 2.5% clear of them), and has at least 30% of its kinetic energy on the light atoms and their neighbours. The defect's other atoms may have modes of their own, which are given apart, and only where they were calculated and lie over 2% above the bands. The point group is that of the atoms within about 3 Å of the defect, to 0.05 Å. Modes that it makes degenerate are given as one, at their mean, since the cell's shape and its k-points can split them, and can lower the point group too. Wavenumbers are harmonic unless they're called anharmonic, and are for each element's commonest isotope. Whether a mode shows in infrared absorption or Raman scattering isn't calculated. A light atom's force constants and own wavenumbers are with every other atom held, along its three principal axes, and aren't lines of a spectrum. Its quartiles are those of the wavenumbers among which its kinetic energy along that axis is shared once all atoms move. Inside the host's bands these are rough, since they rest mostly on the perfect crystal's force constants, and are no sharp lines. A small v is a vacancy.", "structure_in_r²SCAN": {"shape": "One O lies between the sites, with 1 Si at 1.69 Å, 2 Hf at 2.13 to 2.71 Å and 2 O at 2.59 to 2.62 Å. One Si lies 0.35 Å from a 7-fold site of Hf, with 4 O at 1.66 to 1.70 Å. A 3-fold site of O is empty, 1.55 Å from the O and 2.21 Å from the Si. A 4-fold site of O is empty, 1.08 Å from the O and 2.48 Å from the Si. The two empty sites are 2.53 Å apart. Those two atoms are 1.69 Å apart.", "point_group": "C1", "atoms_Å": {"Si#1": "0.000 0.000 0.000", "O#2": "1.249 -0.919 0.606", "O#3": "0.836 1.285 -0.669", "O#4": "-0.875 0.787 1.214", "O#5": "-0.859 -1.072 -1.003"}, "largest_force_left_eV/Å": 0.006}, "electrons_in_r²SCAN": {"net_spin_μB": 0, "least_gap_within_one_spin_at_the_k_point_eV": 4.67, "energies_of_other_net_spins_above_it_unrelaxed_eV": {"2 μB": 4.71}}, "top_of_the_host's_phonon_bands_in_r²SCAN": "820 cm⁻¹, from the force constants of a perfect cell of 144 sites. Those lack the long-range field of the longest longitudinal optical waves, which may lie higher, or in a gap. Without that field a gap among the optical bands can also close, and a mode in it then isn't listed.", "local_modes": [{"r²SCAN_wavenumber_cm⁻¹": 851, "degeneracy": 1, "lies": "4% above the host's phonon bands, but so near them that the longest longitudinal optical waves, which the cell lacks, may reach it", "shares_of_its_kinetic_energy": {"O#2": 0.43, "O#3": 0.23, "Si#1": 0.18}, "moves_for_a_longest_of_1": {"Si#1": "-0.47 -0.06 -0.11", "O#2": "0.74 -0.47 0.48", "O#3": "0.36 0.55 -0.32", "O#4": "-0.05 0.10 0.16"}, "changes_of_bonds_with_those_moves": {"Si#1–O#2": 1.35, "Si#1–O#3": 0.97, "Si#1–O#5": -0.38}, "isotopes_in_r²SCAN": [{"change": "³⁰Si in place of ²⁸Si at Si#1", "wavenumber_cm⁻¹": 847, "shift_cm⁻¹": -4.8}], "by_method_cm⁻¹": {"r²SCAN": 851, "HSE06": 858, "PBEsol": 821, "RPBE": 833}, "methods'_range_as_%_of_their_mean": 4.4}, {"r²SCAN_wavenumber_cm⁻¹": 842, "degeneracy": 1, "lies": "3% above the host's phonon bands, but so near them that the longest longitudinal optical waves, which the cell lacks, may reach it", "shares_of_its_kinetic_energy": {"Si#1": 0.28, "O#3": 0.22, "O#2": 0.16, "O#4": 0.1, "O#5": 0.02}, "moves_for_a_longest_of_1": {"Si#1": "0.16 -0.84 0.04", "O#2": "-0.63 0.44 -0.38", "O#3": "0.49 0.74 -0.45", "O#4": "-0.29 0.36 0.47", "O#5": "0.15 0.23 0.16"}, "changes_of_bonds_with_those_moves": {"Si#1–O#2": -1.45, "Si#1–O#3": 1.58, "Si#1–O#4": 1.1, "Si#1–O#5": -0.74}, "isotopes_in_r²SCAN": [{"change": "³⁰Si in place of ²⁸Si at Si#1", "wavenumber_cm⁻¹": 834, "shift_cm⁻¹": -7.8}], "by_method_cm⁻¹": {"r²SCAN": 842, "HSE06": 852, "PBEsol": 812, "RPBE": 819}, "methods'_range_as_%_of_their_mean": 4.8}], "light_atoms_in_r²SCAN": [{"atom": "Si#1", "neighbours_Å": {"O#2": 1.665, "O#3": 1.673, "O#4": 1.691, "O#5": 1.701}, "principal_axes": [{"axis": "-0.16 -0.92 -0.37", "force_constant_eV/Å²": 36.6, "own_wavenumber_cm⁻¹": 596, "quartiles_cm⁻¹": [350, 520, 760]}, {"axis": "0.98 -0.20 0.08", "force_constant_eV/Å²": 34.2, "own_wavenumber_cm⁻¹": 577, "quartiles_cm⁻¹": [290, 550, 750]}, {"axis": "-0.15 -0.35 0.93", "force_constant_eV/Å²": 30.4, "own_wavenumber_cm⁻¹": 543, "quartiles_cm⁻¹": [300, 450, 720]}]}], "bonds_by_method_Å": {"mean from Si#1 to O#2, O#3, O#4 and O#5": {"r²SCAN": 1.682, "HSE06": 1.677, "PBEsol": 1.696, "RPBE": 1.697}}, "host_crystal": {"primitive_cell_Å": ["5.1136 0.0000 -0.0068", "0.0000 5.1816 0.0000", "-0.8647 0.0000 5.2237"], "supercell_matrices": {"96 sites": [[0, 0, -2], [2, 0, 1], [-1, -2, 0]]}}, "run_times": ["r²SCAN relaxation, force constants and local modes, in VASP, in the small cell (95 atoms): 7,087 s on 16 vCPUs (AMD EPYC).", "HSE06 relaxation and displacements, in VASP, in the small cell (95 atoms): 6,294 s on 32 vCPUs (AMD EPYC).", "PBEsol relaxation and displacements, in VASP, in the small cell (95 atoms): 2,216 s on 16 vCPUs (AMD EPYC).", "RPBE relaxation and displacements, in VASP, in the small cell (95 atoms): 1,122 s on 16 vCPUs (AMD EPYC).", "r²SCAN single point at another spin, in VASP, in the small cell (95 atoms): 183 s on 32 vCPUs (AMD EPYC)."]}